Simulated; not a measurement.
{"reaction": "Ga(C2H5)3 + Br → Ga(CH3CH)(C2H5)2 + HBr", "what": "Abstraction in the gas: Br takes H from C.", "about": "One reaction of two uncharged molecules in the gas. The first is a precursor for atomic layer or chemical vapour deposition, a fragment of one or the product of its earlier exchanges, and the other a co-reactant, etchant, by-product or radical that it may meet. Such reactions run where doses overlap, and are only analogues of those on a surface. The reaction was listed by rule, so the same pair may react faster in another way, and its molecules may never have been made. Each is taken as a monomer, though some, such as BH3 and many of Al's, dimerise. Formulas show which atoms are joined, and no multiple bonds.", "method": {"program": "PySCF 2.15.1, in Gaussian basis sets with density fitting. Elements beyond Kr have scalar-relativistic core potentials, and lighter ones no relativity.", "search": "The learned potential OrbMol-v2 searched each molecule's shapes, conformers and spins. It sought the path from random guesses with the bonds half made, and by drawing the free molecules together, and followed each saddle down on both sides. Isomers of one complex are taken to interconvert freely.", "structures": "The lowest few forms of each molecule and the lowest path's saddles were relaxed in ωB97X-D3(BJ), in def2-TZVP with def2-SVP on C and H. So were that path's intermediates, and the reactants' complex and the deepest one where the potential binds them by over 34 kJ/mol, in one whole spin. That functional also gave the harmonic vibrations (by finite differences), the dipoles, the Mayer bond orders and the Hirshfeld charges, whose free atoms are spherical, spin-restricted Hartree–Fock ones.", "energies": "Single points on those structures in def2-TZVPD, with no counterpoise correction. ωB97M-V is the main method, and each molecule has the spin that is lowest in it. Open shells are unrestricted, and so is a singlet saddle, pair's complex or molecule with a partly filled d shell, where ωB97X-D3(BJ) finds that lower. Those states were tested for stability only in that functional, from which the others start. The d⁰ molecules of Cr, Ru and Os were tested too, unless a doubt says otherwise, but are taken as open shells only where all four functionals prefer that by 8 kJ/mol or more, since exact exchange favours it. Other singlet molecules are restricted and untested. r²SCAN has no exact exchange, and usually puts barriers too low. Spin–orbit coupling is left out, but for the levels of free O, OH and halogen atoms, which are from separate first-order PBE0 runs in our DFT code.", "thermal_terms": "Ideal gases at 1 bar, of rigid rotors with unscaled harmonic vibrations, each in one conformer. The entropy of modes under about 100 cm⁻¹ is damped by Grimme's formula. All the methods share these terms.", "rates": "Transition-state theory from the free reactants over each saddle, with Eckart's tunnelling. That is in series with their meeting, as hard spheres 5 Å across, and with the products' parting, by detailed balance with such a meeting (or for a single product, with its falling apart at kT/h). They're forward rates, in the limit of high pressure, with any complex in a steady state. An error of 10 kJ/mol changes one eightfold at 300 °C. The shared entropies' error can be tenfold too, and isn't in the spread."}, "known_errors": ["Against measurements on small molecules, ωB97M-V missed three of our five marks. Its reaction enthalpies are off by 7 kJ/mol on average (8%) in 27 cases with no transition metal, which passed, and by 20 (24%) in 14 with one, which missed. Its 16 rates of abstraction are off threefold on average, which passed. Its 12 other rates are off twentyfold, and their changes between like cases by 106%, which missed. The worst are its only two of transition metals: Ti(NMe2)4 with NH3 is ten million times too slow, for no known reason, and Fe(CO)4 with H2, which changes spin, 20,000 times too fast. Its 20 activation energies are off by 7 kJ/mol (42%), which missed. In that order CCSD(T), which lacks that Ti case, is off by 6%, 16%, elevenfold, eightfold and 21%. Four more cases have no calculated rate. Nearly all the rates are of silanes and germanes, and none is of Mo, W, Ru, Rh or Ir, nor of an exchange between centres, a silylation, an addition to an oxo or a transfer of O.", "In 47 random cases with a rate, most of them small, a separate search from other random starts gave one over ten times higher in 1 (2%), by 300,000 times, and over ten times lower in 2.", "DFT refines only the potential's lowest saddle for a stage, unless that fails. "], "molecules": {"Ga(C2H5)3": {"spin": "singlet", "reacting_bonds": ["C–H 1.11 Å, order 0.92"], "charges_e": ["Ga +0.50", "C -0.23"], "dipole_D": 0.0, "symmetry_number": 3}, "Br": {"spin": "doublet", "dipole_D": 0.0, "symmetry_number": 1}, "Ga(CH3CH)(C2H5)2": {"spin": "doublet", "charges_e": ["Ga +0.46"], "dipole_D": 0.57, "symmetry_number": 1}, "HBr": {"spin": "singlet", "reacting_bonds": ["Br–H 1.42 Å, order 0.99"], "charges_e": ["Br -0.10"], "dipole_D": 0.95, "symmetry_number": 1}}, "reaction_enthalpy_at_298_K_kJ_mol": {"ωB97M-V": 32.9, "PW6B95-D3(BJ)": 25.2, "PBE0-D3(BJ)": 20.2, "r²SCAN-D4": 6.3, "range": "26.6 kJ/mol, 126% of their mean size", "signs": "agree"}, "of_which_zero_point_kJ_mol": -17.4, "reaction_entropy_at_298_K_J_mol_K": 34.3, "ωB97M-V_reaction_free_energy_at_1_bar_kJ_mol": {"100 °C": 20.0, "200 °C": 16.2, "300 °C": 12.4, "400 °C": 8.5}, "paths": [{"whole_spin": "doublet", "tries": 200, "path": "The lowest found. A lower one may exist.", "stages": [{"saddle_between": "the reactants' complex and the products' complex, by descents in DFT", "imaginary_mode_cm-1": "128i", "enthalpy_over_the_free_reactants_at_298_K_kJ_mol": {"ωB97M-V": 18.2, "PW6B95-D3(BJ)": 12.6, "PBE0-D3(BJ)": 5.4, "r²SCAN-D4": -8.2, "range": "26.4 kJ/mol, 238% of their mean size", "signs": "differ"}, "of_which_zero_point_kJ_mol": -15.7, "entropy_at_298_K_J_mol_K": -93.4, "parting": ["C–H 2.75 Å, order 0.00"], "forming": ["Br–H 1.42 Å, order 0.95"], "other_bonds_between_the_two": ["Ga–Br 3.00 Å, order 0.16"], "charge_on_the_first_reactants_atoms_e": -0.03, "spin_on_them": 0.97, "structure_Å": "Ga 0.00 0.00 0.00; C -0.43 1.64 -1.01; H -0.63 2.46 -0.29; H -1.39 1.48 -1.53; C 0.65 2.06 -2.01; H 1.61 2.25 -1.51; H 0.39 2.98 -2.57; H 0.83 1.27 -2.76; C -1.04 -0.54 1.59; H -0.39 -1.12 2.27; H -1.83 -1.25 1.26; C -1.68 0.64 2.33; H -0.92 1.35 2.70; H -2.36 1.21 1.68; H -2.27 0.32 3.22; C 1.34 -1.24 -0.70; H 2.91 0.41 0.82; H 1.85 -1.05 -1.65; C 1.72 -2.51 0.00; H 0.84 -3.14 0.22; H 2.17 -2.30 1.00; H 2.44 -3.13 -0.56; Br 2.15 1.30 1.63"}], "lowest_complexes_found": [{"what": "the reactants' complex", "enthalpy_over_the_free_reactants_at_298_K_kJ_mol": {"ωB97M-V": -144.0, "PW6B95-D3(BJ)": -158.6, "PBE0-D3(BJ)": -162.0, "r²SCAN-D4": -180.1, "range": "36.1 kJ/mol, 22% of their mean size", "signs": "agree"}, "entropy_at_298_K_J_mol_K": -104.6, "parting": ["C–H 1.10 Å, order 0.93"], "forming": ["Br–H 3.25 Å, order 0.00"], "other_bonds_between_the_two": ["Ga–Br 2.34 Å, order 0.95"], "charge_on_the_first_reactants_atoms_e": 0.28, "spin_on_them": 0.97}]}], "rates": {"°C": [100, 200, 300, 400], "log10_rate_constant_cm3_per_molecule_and_s": {"ωB97M-V": [-13.9, -13.2, -12.8, -12.4], "PW6B95-D3(BJ)": [-13.1, -12.6, -12.3, -12.0], "PBE0-D3(BJ)": [-12.1, -11.8, -11.6, -11.4], "r²SCAN-D4": [-10.3, -10.4, -10.4, -10.4], "range": [3.6, 2.8, 2.4, 2.0]}, "ωB97M-V_log10_chance_per_collision": [-4.4, -3.8, -3.3, -3.0], "ωB97M-V_limited_at_300_°C_by": "a saddle", "ωB97M-V_tunnelling_factor_at_the_highest_saddle": [1.0, 1.0, 1.0, 1.0]}, "doubts": ["Some of these results are doubtful; see the notes after them."], "notes_on_the_results": {"doubts": ["DFT didn't confirm the potential's lowest saddle for a stage of the doublet path, so the one given is from its next, which was up to 39 kJ/mol higher.", "At 100 °C and 1 bar a complex's free energy in ωB97M-V is 105 kJ/mol under both the free reactants' and the products'. So once collisions have cooled it the pair can be held there, and the products may come far more slowly than this rate, which counts only free reactants."]}, "run_times": ["search over shapes, conformers and spins, with the learned potential OrbMol-v2, 3 runs (2 to 22 atoms): 14 to 76 s each on 4 vCPUs (AMD EPYC, Intel Xeon).", "ωB97X-D3(BJ) relaxations and vibrations, and single points in four functionals, in PySCF, 2 runs (21 to 22 atoms): 920 to 1,162 s each on 8 vCPUs (AMD EPYC).", "ωB97X-D3(BJ) relaxations and vibrations, and single points in four functionals, in PySCF, 2 runs (1 to 2 atoms): 7 to 10 s each on 4 vCPUs (AMD EPYC).", "search for a reaction's path, with the learned potential OrbMol-v2, 2 runs (23 atoms): 491 to 885 s each on 16 vCPUs (AMD EPYC, Intel Xeon).", "ωB97X-D3(BJ) saddle search and vibrations, and single points in four functionals, in PySCF (23 atoms): 21,542 s on 8 vCPUs (AMD EPYC).", "ωB97X-D3(BJ) relaxation of a complex, its vibrations, and single points in four functionals, in PySCF (23 atoms): 2,155 s on 8 vCPUs (AMD EPYC)."]}